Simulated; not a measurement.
{"series": "Pd clusters on TiN(111), with a full layer of F in the places of the next N", "what_changes": "the number of atoms", "about": "These values are gathered from the members' own records, and the series may have further members that aren't given here. A pair of members is compared in the methods that have both. The methods disagree on it if two put it in opposite orders, each by more than any stated margin, and it's otherwise too close to tell if one is within that margin. Signs are counted likewise. A percentage is null where the mean size is within the margin. Agreement between methods doesn't show that they're right.", "quantities": [{"quantity": "binding of the last atom, against a lone adatom, in eV", "methods_and_checks": ["Slab DFT in our DFT code, on the lowest flat and heaped clusters that a search with learned potentials and DFT found. Each semilocal method relaxed those, and any hybrid's or VASP's values are single points. A positive binding is a gain. One that breaks or much stretches a bond of the slab counts as reacted, and is used only where no other was found, or where most clusters react. A cluster is heaped if an atom sits on top of others, or stands over 1.2 Å above one and clearly further from the slab, so an upright one counts. Any other is called flat, and can be tilted, puckered or even three-dimensional. Either may be a saddle. This method missed our own marks against measurements. In r²SCAN+rVV10, dimers' binding on metals had a median error of 47% (0.09 eV; always guessing the measured median gives 34%), too strong in 6 of 14, with the right sign in 10 of 11 changes over 0.1 eV. Lone atoms' binding, nearly all on metals, had a median error of 26% (0.53 eV; always guessing the measured median gives 15%), too strong in 21 of 26, with the right sign in 48 of 62 changes over 0.1 eV. Whether the flat cluster of six is the lower gave the observed wetting in 50 of 59 pairs, and wrongly said 'wets' in 9 and 'does not wet' in 0, while guessing that metals alone are wetted gets 50. No nitride, silica or passivated face was among these. The search can miss a form's lowest cluster, and the slab, its mesh or a sheet's cell can be too small. A search of twice the effort from another seed, on 25 random pairs whose surface mostly stays intact, ended over 0.1 eV lower for 8 of 129 structures and as much higher for 1 (by at most 1.2 eV, or 11% of that one's binding against free atoms). It found 6 forms that the first hadn't, and missed 3. With a denser mesh (and a metal one layer thicker) or a wider sheet, the binding per atom of 12 clusters of four against free atoms moved by at most 0.09 eV (2%). Heaped less flat moved by at most 0.11 eV (10% of its mean size), but for one case whose new search missed the lowest heap, by 2.0 eV."], "members": [{"member": "2 atoms", "note": "A reacted structure lies 1.9 eV lower in r²SCAN+rVV10. Its own record lists doubts.", "r²SCAN+rVV10": -0.14, "PBEsol": -0.34}, {"member": "3 atoms", "note": "A reacted structure lies 1.3 eV lower in r²SCAN+rVV10. Its own record lists doubts.", "r²SCAN+rVV10": 1.97}, {"member": "4 atoms", "note": "A reacted structure lies 0.7 eV lower in r²SCAN+rVV10. Its own record lists doubts.", "r²SCAN+rVV10": 2.18}, {"member": "5 atoms", "note": "A reacted structure lies 0.6 eV lower in r²SCAN+rVV10. Its own record lists doubts.", "r²SCAN+rVV10": 1.54, "PBEsol": 1.58}, {"member": "6 atoms", "note": "Its own record lists doubts.", "r²SCAN+rVV10": 1.87, "PBEsol": 2.31}], "agreement": {"margin": 0.05, "PBEsol against r²SCAN+rVV10": {"on_each_member's_sign": {"agree": 3, "disagree": 0}, "on_each_pair's_order": {"agree": 3, "disagree": 0}, "mean_difference": 0.0933, "mean_absolute_difference_as_percent_of_the_mean_size": 19.2, "mean_absolute_difference_in_changes_between_members_as_percent_of_their_mean_size": 31.8}}}, {"quantity": "energy per atom over the bulk metal, in eV", "methods_and_checks": ["Slab DFT in our DFT code, on the lowest flat and heaped clusters that a search with learned potentials and DFT found. Each semilocal method relaxed those, and any hybrid's or VASP's values are single points. A positive binding is a gain. One that breaks or much stretches a bond of the slab counts as reacted, and is used only where no other was found, or where most clusters react. A cluster is heaped if an atom sits on top of others, or stands over 1.2 Å above one and clearly further from the slab, so an upright one counts. Any other is called flat, and can be tilted, puckered or even three-dimensional. Either may be a saddle. This method missed our own marks against measurements. In r²SCAN+rVV10, dimers' binding on metals had a median error of 47% (0.09 eV; always guessing the measured median gives 34%), too strong in 6 of 14, with the right sign in 10 of 11 changes over 0.1 eV. Lone atoms' binding, nearly all on metals, had a median error of 26% (0.53 eV; always guessing the measured median gives 15%), too strong in 21 of 26, with the right sign in 48 of 62 changes over 0.1 eV. Whether the flat cluster of six is the lower gave the observed wetting in 50 of 59 pairs, and wrongly said 'wets' in 9 and 'does not wet' in 0, while guessing that metals alone are wetted gets 50. No nitride, silica or passivated face was among these. The search can miss a form's lowest cluster, and the slab, its mesh or a sheet's cell can be too small. A search of twice the effort from another seed, on 25 random pairs whose surface mostly stays intact, ended over 0.1 eV lower for 8 of 129 structures and as much higher for 1 (by at most 1.2 eV, or 11% of that one's binding against free atoms). It found 6 forms that the first hadn't, and missed 3. With a denser mesh (and a metal one layer thicker) or a wider sheet, the binding per atom of 12 clusters of four against free atoms moved by at most 0.09 eV (2%). Heaped less flat moved by at most 0.11 eV (10% of its mean size), but for one case whose new search missed the lowest heap, by 2.0 eV."], "members": [{"member": "2 atoms", "note": "A reacted structure lies 1.9 eV lower in r²SCAN+rVV10. Its own record lists doubts.", "r²SCAN+rVV10": 3.41, "RPBE": 2.55, "PBEsol": 3.62}, {"member": "3 atoms", "note": "A reacted structure lies 1.3 eV lower in r²SCAN+rVV10. Its own record lists doubts.", "r²SCAN+rVV10": 2.72, "RPBE": 2.03}, {"member": "4 atoms", "note": "A reacted structure lies 0.7 eV lower in r²SCAN+rVV10. Its own record lists doubts.", "r²SCAN+rVV10": 2.33, "RPBE": 1.66, "PBEsol": 2.44}, {"member": "5 atoms", "note": "A reacted structure lies 0.6 eV lower in r²SCAN+rVV10. Its own record lists doubts.", "r²SCAN+rVV10": 2.22, "RPBE": 1.58, "PBEsol": 2.32}, {"member": "6 atoms", "note": "Its own record lists doubts.", "r²SCAN+rVV10": 2.1, "RPBE": 1.45, "PBEsol": 2.13}], "agreement": {"margin": 0.04, "all methods": {"on_each_member's_sign": {"agree": 5, "disagree": 0}, "on_each_pair's_order": {"agree": 10, "disagree": 0}}, "RPBE against r²SCAN+rVV10": {"on_each_member's_sign": {"agree": 5, "disagree": 0}, "on_each_pair's_order": {"agree": 10, "disagree": 0}, "mean_difference": -0.702, "mean_absolute_difference_as_percent_of_the_mean_size": 27.5, "mean_absolute_difference_in_changes_between_members_as_percent_of_their_mean_size": 15.4}, "PBEsol against r²SCAN+rVV10": {"on_each_member's_sign": {"agree": 4, "disagree": 0}, "on_each_pair's_order": {"agree": 6, "disagree": 0}, "mean_difference": 0.112, "mean_absolute_difference_as_percent_of_the_mean_size": 4.5, "mean_absolute_difference_in_changes_between_members_as_percent_of_their_mean_size": 13.6}}}]}